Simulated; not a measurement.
{"material": "P6/mmm TaB₂(10-12) on P-1 In₄Sn₃O₁₂(01-1)", "family": "metals on semiconductors and insulators", "design": {"substrate": "In4Sn3O12", "film": "TaB2", "fit": 1}, "method": "One abrupt interface between two stoichiometric slabs in vacuum, at 0 K, with the film strained to the substrate. Indices are on the axes of each space group's standard setting. Each crystal was relaxed beforehand in r²SCAN+rVV10 in VASP. The learned potential PET-MAD ranked its faces and endings, and with D3 chose the arrangement, and but for magnetic metals and some other magnets set the film's thinning and inner displacements and each slab's far face, which DFT holds as they are. r²SCAN+rVV10 in our DFT code (PAW, 480 eV, dipole correction) relaxed up to 6 Å on each side of the interface, and the same atoms of each slab alone, for up to three pairs of endings. The values are those of the pair with the highest work of separation less the cost of its two cuts, which is the potential's less what the bare slabs gain in DFT. Band edges are those of the unstrained bulk crystals in HSE06, plus any spin–orbit shift from r²SCAN in VASP, lined up by the atoms' potentials in each slab's middle, and followed to the interface along any field there.", "check_against_measurements": {"summary": "The barriers were compared with published measurements on 249 pairs, whatever face was measured and with a pair's two barriers related by its measured gap, and were 0.45 eV off for electrons and 0.53 for holes (root mean square), with the largest misses on wide gaps. Their differences between two substrates under one metal beat predicting none, though for electrons only narrowly without the gaps of over 5 eV, but those between two metals on one substrate didn't: they were 0.44 eV off against 0.38, though 70% of those measured at 0.2 eV or more had the right sign. The works were compared with those of 62 pairs, mostly from liquid drops on ceramics or glass and then raised by 28% (the median by which the solid metals' calculated surface energies exceed their liquids' measured surface tensions), and were 0.76 J/m² too high on average, most of all on nitrides, SiC and diamond, and their differences were worse than predicting none (1.04 against 0.54 J/m²). The dipole is unchecked. Where two metals' barriers were calculated to differ by 0.65 eV or more, the measured difference was typically a third of that, so a ranking of metals is the calculation's, and may not hold in real contacts. The 25 electron barriers that were calculated at 0.6 eV or less, with 1.5 eV or more for holes, were 0.5 eV too low on average. About a fifth of the library was added after this comparison: most of its magnets, ordered alloys and semimetals, every crystal of over 24 atoms, and those with Pr, Nd or a noble gas. Eleven electron barriers with those metals, seven of them Cr's, were then 0.77 eV off, or 0.43 without Cr on BN, which was 2.2 eV too low. Three more were stopped unfinished.", "properties": {"electron barrier": {"bar": "missed, with an error in a change of substrate of 0.63 eV, against a bar of 0.40 and 1.31 for predicting no change", "least_change_taken_as_resolved": "0.65 eV"}, "hole barrier": {"bar": "missed, with an error in a change of substrate of 0.80 eV, against a bar of 0.40 and 1.71 for predicting no change", "least_change_taken_as_resolved": "0.8 eV"}}, "failed": {"a barrier's change between two metals on one substrate": "an error of 0.44 eV, against a bar of 0.40 and 0.38 for predicting no change", "work of separation": "an error in a change of 1.04 J/m², against a bar of 0.45 and 0.54 for predicting no change"}}, "known_limit": "Against measurements of liquid metals on crystals with a gap, this method's works of separation did worse than predicting no change. They are those of ideal, clean faces, and can be many times the measured ones, above all on diamond, SiC and nitrides.", "warnings": ["Only those faces of In₄Sn₃O₁₂ that have small cells were tried, so it may have one of lower energy.", "In₄Sn₃O₁₂ is an ordered cell, which stands for a crystal whose mixed atoms are usually disordered.", "Nothing tests how far the two crystals would react in time, or whether this interface could be grown. Other faces, endings or oxygen contents can give very different values."], "caution": "Some of these results are doubtful; see the notes after them.", "substrate": {"formula": "In4Sn3O12", "space_group": "P-1", "lattice_lengths_A": [6.178, 6.266, 12.492], "face": "(01-1)", "cells_in_the_ending": 1, "outer_planes_before_relaxing": "O₄, O₂ at 0.6 Å, InSn₃ at 0.9 Å, In₃O at 1.2 Å", "on_the_relaxed_bare_face": "each element's outermost atom lies at a depth of 0.0 Å for O, 0.8 Å for In and 1.0 Å for Sn", "hse06_gap_eV": 2.78, "r2scan_rvv10_gap_without_spin_orbit_coupling_eV": 1.78, "spin_orbit_coupling_included": true, "bare_ionisation_energy_eV": 8.23, "bare_electron_affinity_eV": 5.45}, "film": {"formula": "TaB2", "space_group": "P6/mmm", "lattice_lengths_A": [3.082, 3.082, 3.31], "face": "(10-12)", "cells_in_the_ending": 1, "outer_planes_before_relaxing": "Ta, B at 0.5 Å, B at 0.9 Å, Ta at 1.4 Å", "on_the_relaxed_bare_face": "each element's outermost atom lies at a depth of 0.0 Å for Ta and 0.1 Å for B", "note": "The lattice lengths are the unstrained crystal's, and the bare levels the strained film's.", "bare_work_function_eV": 4.14}, "fit": "4 cells of TaB₂(10-12) on 1 of In₄Sn₃O₁₂(01-1), with [1-210] along [100], in 78.2 Å² and 248 atoms; the film is strained by +0.7% and +0.2% in the plane and +0.0% along its normal", "values": {"electron_barrier_eV": -0.63, "hole_barrier_eV": 3.41, "work_of_separation_J_per_m2": 2.67, "shortest_distance_across_A": 1.99, "interface_dipole_eV": -0.68}, "standard_errors": {"electron_barrier_eV": 0.63, "hole_barrier_eV": 0.63, "interface_dipole_eV": 0.63}, "definitions": {"electron_barrier_eV": "The substrate's conduction edge less the Fermi level.", "hole_barrier_eV": "The Fermi level less the substrate's valence edge.", "work_of_separation_J_per_m2": "The energy to part the interface into two relaxed slabs, with the film still strained.", "shortest_distance_across_A": "The shortest distance between an atom of the substrate and one of the film.", "interface_dipole_eV": "How far joining raises the film's levels against the substrate's, from where a common vacuum level puts them.", "standard_errors": "Rough allowances for tied endings, a field in a slab, charge in r²SCAN's bands or a semimetal's gap on the k-mesh. They aren't statistical, and leave out the method's own error."}, "search": ["the learned potential PET-MAD, with D3's dispersion, relaxed 64 placings of 4 pairs of endings, and has a work of separation of 2.67 J/m² for this one", "In₄Sn₃O₁₂ ends, before relaxing and in one cell of its face, in O₄, O₂ at 0.6 Å, InSn₃ at 0.9 Å, In₃O at 1.2 Å", "TaB₂ ends, before relaxing and in one cell of its face, in Ta, B at 0.5 Å, B at 0.9 Å, Ta at 1.4 Å"], "other_endings": ["in the same DFT with In₄Sn₃O₁₂ ending in O₂, O₃ at 0.4 Å, In₃O at 0.9 Å, InSn₃ at 1.2 Å, which ranks 0.15 J/m² behind: electron barrier −0.85 eV, hole barrier 3.63 eV, dipole −0.37 eV and work of separation 2.55 J/m², with a bare ionisation energy of 8.14 eV for In₄Sn₃O₁₂ and Ta–O nearest across (its joined cell's furthest atom, of O, moved 1.59 Å; less sure, for charge in r²SCAN's own bands, a negative barrier, a rearranged joined cell and the start of a reaction or of mixing)", "in the same DFT with TaB₂ ending in B, B at 0.5 Å, Ta at 0.9 Å, B at 1.4 Å, which ranks 0.79 J/m² behind: electron barrier −0.52 eV, hole barrier 3.30 eV, dipole +0.07 eV and work of separation 1.92 J/m², with a bare work function of 5.00 eV for TaB₂ and B–O nearest across (its joined cell's furthest atom, of O, moved 1.35 Å; less sure, for charge in r²SCAN's own bands, a negative barrier, a rearranged joined cell and the start of a reaction or of mixing)"], "bonding": "shortest distance across 1.99 Å (Ta–O, the film's atom first); contacts within 1.17 times their covalent radii and 0.7 Å of both atoms' shortest: Ta–O 10.2 per nm² at 1.99–2.23 Å", "structure": {"cell_A": [[6.178, 0.0, 0.0], [-3.084, 12.652, 0.0], [0.0, 0.0, 48.0]], "symbols": "O O O O O O In Sn Sn Sn In In In O O O O O O O O O O O O In In In Sn Sn Sn In O O O O O O O O O O O O In Sn Sn Sn In In In O O O O O O O O O O O O In In In Sn Sn Sn In O O O O O O O O O O O O In Sn Sn Sn In In In O O O O O O O O O O O O In In In Sn Sn Sn In O O O O O O O O O O O O In Sn Sn Sn In In In O O O O O O O O O O O O In In In Sn Sn Sn In O O O O O O B B Ta B B Ta B B Ta B B Ta B B Ta B B Ta B B Ta B B Ta B B Ta B B Ta B B Ta B B Ta B B Ta B B Ta B B Ta B B Ta B B Ta B B Ta B B Ta B B Ta B B Ta B B Ta B B Ta B B Ta B B Ta B B Ta B B Ta B B Ta B B Ta B B Ta B B Ta B B Ta", "substrate_atoms": 152, "positions_from_the_learned_potential_A": [[-0.54, 9.84, 6.56], [2.55, 8.16, 6.75], [2.65, 11.39, 6.97], [-0.32, 6.12, 6.8], [-0.23, 3.13, 7.02], [2.62, 4.43, 7.06], [-1.49, 8.03, 7.34], [-1.58, 11.31, 7.58], [4.68, 4.65, 7.56], [1.66, 2.68, 7.59], [1.66, 6.46, 7.61], [5.01, 0.62, 7.68], [1.42, 9.78, 7.62], [1.01, 0.75, 7.43], [3.59, 2.14, 8.03], [0.28, 11.83, 8.21], [3.77, 6.38, 8.4], [-2.11, 9.63, 8.64], [0.41, 8.1, 8.61], [4.87, 4.27, 9.54], [1.38, 2.7, 9.6], [1.46, 5.96, 9.78], [5.05, 0.69, 9.84], [1.71, 10.18, 9.91], [-1.81, 11.83, 10.08], [3.82, 2.56, 10.26], [0.4, 11.73, 10.37], [3.54, 6.0, 10.49], [3.61, 9.85, 10.56], [0.72, 7.9, 10.61], [0.68, 1.05, 10.7], [0.52, 4.42, 10.79], [2.8, 7.98, 10.92], [-0.61, 9.43, 11.12], [-0.72, 6.42, 11.27], [2.7, 1.1, 11.32], [2.88, 4.14, 11.44], [-0.46, 2.64, 11.53], [0.62, 11.61, 12.49], [3.42, 10.1, 12.58], [0.54, 0.47, 12.7], [0.84, 7.83, 12.75], [0.72, 4.87, 12.93], [3.47, 6.27, 13.16], [-0.4, 9.86, 13.25], [2.54, 0.57, 13.36], [-0.62, 6.39, 13.39], [2.65, 4.39, 13.47], [2.73, 8.27, 13.56], [-0.27, 2.49, 13.61], [2.48, 11.67, 13.72], [1.9, 2.48, 13.8], [4.56, 4.04, 14.08], [4.38, 0.96, 14.12], [-1.37, 8.28, 14.2], [-1.15, 11.54, 14.43], [1.44, 9.92, 14.53], [-0.31, 6.17, 15.39], [2.28, 4.56, 15.49], [2.5, 7.82, 15.72], [-0.16, 2.48, 15.8], [2.75, 12.05, 15.84], [2.31, 0.96, 16.12], [4.83, 4.43, 16.2], [4.49, 0.95, 16.31], [-1.59, 7.83, 16.36], [-1.52, 11.71, 16.45], [1.75, 9.7, 16.53], [1.67, 2.87, 16.56], [1.53, 6.24, 16.67], [-2.34, 9.83, 16.76], [0.42, 11.22, 16.99], [0.3, 8.26, 17.17], [3.68, 2.97, 17.22], [3.89, 5.99, 17.34], [0.52, 4.49, 17.43], [4.71, 0.8, 18.39], [-1.75, 11.94, 18.48], [1.55, 2.31, 18.6], [1.85, 9.67, 18.66], [1.73, 6.72, 18.83], [-1.7, 8.11, 19.06], [0.61, 11.7, 19.15], [3.56, 2.41, 19.26], [0.39, 8.24, 19.29], [3.66, 6.23, 19.37], [-2.44, 10.11, 19.46], [0.74, 4.33, 19.52], [0.39, 0.86, 19.62], [2.91, 4.32, 19.7], [-0.6, 5.89, 19.98], [5.39, 2.8, 20.03], [-0.36, 10.12, 20.11], [2.94, 0.73, 20.34], [2.45, 11.76, 20.43], [0.7, 8.02, 21.29], [3.29, 6.4, 21.39], [3.52, 9.66, 21.62], [0.85, 4.32, 21.7], [0.67, 1.24, 21.75], [3.33, 2.81, 22.03], [-0.33, 6.27, 22.1], [-0.68, 2.8, 22.21], [-0.58, 9.67, 22.27], [2.58, 0.9, 22.36], [2.76, 11.54, 22.44], [2.68, 4.72, 22.46], [2.54, 8.08, 22.57], [-1.33, 11.67, 22.66], [4.51, 0.41, 22.9], [1.31, 10.11, 23.07], [4.69, 4.82, 23.13], [-1.28, 7.83, 23.24], [1.53, 6.33, 23.34], [-0.5, 2.64, 24.3], [2.35, 1.1, 24.42], [2.57, 4.15, 24.49], [2.83, 11.54, 24.58], [2.77, 8.55, 24.8], [-0.63, 9.89, 25.11], [4.61, 0.92, 25.02], [4.6, 4.25, 25.14], [1.45, 10.08, 25.19], [-1.46, 7.99, 25.28], [-1.44, 11.9, 25.29], [1.8, 6.14, 25.39], [1.42, 2.71, 25.49], [3.97, 6.12, 25.54], [0.43, 7.63, 25.98], [0.29, 4.56, 25.98], [0.61, 11.99, 26.06], [3.79, 2.64, 26.28], [0.25, 1.08, 26.28], [1.79, 9.91, 27.24], [-1.83, 8.02, 27.38], [-1.87, 11.55, 27.43], [2.04, 5.97, 27.54], [1.52, 2.82, 27.94], [4.6, 4.66, 28.01], [0.61, 8.19, 28.01], [0.51, 4.68, 28.16], [0.39, 11.45, 28.11], [3.69, 2.76, 28.37], [0.64, 0.8, 28.2], [3.69, 6.45, 28.54], [3.65, 9.76, 28.42], [2.42, 0.39, 29.14], [0.43, 1.61, 30.31], [2.07, 12.55, 29.02], [0.3, 6.55, 29.48], [-0.46, 9.74, 28.95], [2.3, 8.24, 29.36], [1.99, 8.7, 41.44], [3.54, 7.9, 41.19], [3.53, 10.18, 40.62], [-2.64, 12.65, 40.4], [-1.1, 11.9, 39.95], [1.99, 7.92, 39.27], [1.99, 10.36, 38.84], [3.53, 9.57, 38.38], [-2.64, 11.96, 37.95], [3.53, 8.01, 37.44], [-1.1, 7.25, 36.99], [1.99, 9.65, 36.54], [1.99, 12.05, 36.08], [-2.64, 11.3, 35.61], [3.53, 7.37, 35.11], [3.53, 9.77, 34.66], [-1.1, 8.99, 34.2], [1.99, 11.41, 33.76], [1.99, 7.46, 33.22], [0.44, 0.34, 32.85], [3.54, 9.09, 32.39], [-2.63, 11.39, 31.72], [-1.1, 10.69, 31.52], [2.01, 0.38, 31.08], [1.99, 2.37, 41.44], [3.53, 1.58, 41.19], [3.53, 3.85, 40.62], [3.53, 6.32, 40.4], [-1.1, 5.57, 39.95], [1.99, 1.6, 39.27], [1.99, 4.04, 38.84], [3.53, 3.24, 38.38], [3.53, 5.64, 37.95], [3.53, 1.69, 37.44], [5.07, 0.92, 36.99], [1.99, 3.32, 36.54], [1.99, 5.73, 36.07], [3.53, 4.97, 35.6], [3.53, 1.06, 35.12], [3.53, 3.45, 34.65], [5.08, 2.68, 34.18], [1.99, 5.08, 33.73], [1.99, 1.14, 33.28], [3.52, 6.69, 32.78], [3.53, 2.78, 32.38], [3.51, 5.11, 31.74], [5.07, 4.4, 31.47], [-1.05, 6.65, 31.03], [-1.1, 8.7, 41.44], [0.45, 7.9, 41.19], [0.45, 10.18, 40.62], [0.45, 12.65, 40.4], [1.99, 11.9, 39.95], [-1.1, 7.92, 39.27], [-1.1, 10.36, 38.84], [0.44, 9.57, 38.38], [0.45, 11.96, 37.95], [0.44, 8.01, 37.44], [1.99, 7.25, 36.99], [-1.1, 9.65, 36.54], [-1.1, 12.06, 36.08], [0.45, 11.3, 35.61], [0.45, 7.37, 35.11], [0.44, 9.76, 34.67], [1.99, 8.99, 34.2], [-1.09, 11.41, 33.77], [-1.1, 7.45, 33.24], [3.54, 0.36, 32.81], [0.44, 9.1, 32.41], [0.45, 11.36, 31.7], [1.99, 10.68, 31.53], [5.11, 0.34, 31.02], [5.08, 2.37, 41.44], [0.44, 1.58, 41.19], [0.44, 3.85, 40.62], [0.44, 6.32, 40.4], [1.99, 5.57, 39.95], [5.07, 1.6, 39.27], [5.08, 4.04, 38.84], [0.44, 3.24, 38.38], [0.44, 5.64, 37.95], [0.44, 1.69, 37.44], [1.99, 0.92, 36.99], [5.08, 3.32, 36.54], [-1.1, 5.73, 36.07], [0.44, 4.97, 35.6], [0.44, 1.05, 35.13], [0.44, 3.45, 34.64], [1.98, 2.68, 34.18], [-1.1, 5.08, 33.74], [5.07, 1.14, 33.26], [0.46, 6.69, 32.79], [0.45, 2.73, 32.26], [0.45, 5.08, 31.81], [1.98, 4.42, 31.41], [1.95, 6.81, 30.93]], "relaxed_positions_A": [[-0.54, 9.84, 6.56], [2.55, 8.16, 6.75], [2.65, 11.39, 6.97], [-0.32, 6.12, 6.8], [-0.23, 3.13, 7.02], [2.62, 4.43, 7.06], [-1.49, 8.03, 7.34], [-1.58, 11.31, 7.58], [4.68, 4.65, 7.56], [1.66, 2.68, 7.59], [1.66, 6.46, 7.61], [5.01, 0.62, 7.68], [1.42, 9.78, 7.62], [1.01, 0.75, 7.43], [3.59, 2.14, 8.03], [0.28, 11.83, 8.21], [3.77, 6.38, 8.4], [-2.11, 9.63, 8.64], [0.41, 8.1, 8.61], [4.87, 4.27, 9.54], [1.38, 2.7, 9.6], [1.46, 5.96, 9.78], [5.05, 0.69, 9.84], [1.71, 10.18, 9.91], [-1.81, 11.83, 10.08], [3.82, 2.56, 10.26], [0.4, 11.73, 10.37], [3.54, 6.0, 10.49], [3.61, 9.85, 10.56], [0.72, 7.9, 10.61], [0.68, 1.05, 10.7], [0.52, 4.42, 10.79], [2.8, 7.98, 10.92], [-0.61, 9.43, 11.12], [-0.72, 6.42, 11.27], [2.7, 1.1, 11.32], [2.88, 4.14, 11.44], [-0.46, 2.64, 11.53], [0.62, 11.61, 12.49], [3.42, 10.1, 12.58], [0.54, 0.47, 12.7], [0.84, 7.83, 12.75], [0.72, 4.87, 12.93], [3.47, 6.27, 13.16], [-0.4, 9.86, 13.25], [2.54, 0.57, 13.36], [-0.62, 6.39, 13.39], [2.65, 4.39, 13.47], [2.73, 8.27, 13.56], [-0.27, 2.49, 13.61], [2.48, 11.67, 13.72], [1.9, 2.48, 13.8], [4.56, 4.04, 14.08], [4.38, 0.96, 14.12], [-1.37, 8.28, 14.2], [-1.15, 11.54, 14.43], [1.44, 9.92, 14.53], [-0.31, 6.17, 15.39], [2.28, 4.56, 15.49], [2.5, 7.82, 15.72], [-0.16, 2.48, 15.8], [2.75, 12.05, 15.84], [2.31, 0.96, 16.12], [4.83, 4.43, 16.2], [4.49, 0.95, 16.31], [-1.59, 7.83, 16.36], [-1.52, 11.71, 16.45], [1.75, 9.7, 16.53], [1.67, 2.87, 16.56], [1.53, 6.24, 16.67], [-2.34, 9.83, 16.76], [0.42, 11.22, 16.99], [0.3, 8.26, 17.17], [3.68, 2.97, 17.22], [3.89, 5.99, 17.34], [0.52, 4.49, 17.43], [4.71, 0.8, 18.39], [-1.75, 11.94, 18.48], [1.55, 2.31, 18.6], [1.85, 9.67, 18.66], [1.73, 6.72, 18.83], [-1.7, 8.11, 19.06], [0.61, 11.7, 19.15], [3.56, 2.41, 19.26], [0.39, 8.24, 19.29], [3.66, 6.23, 19.37], [-2.44, 10.11, 19.46], [0.74, 4.33, 19.52], [0.39, 0.86, 19.62], [2.91, 4.32, 19.7], [-0.6, 5.89, 19.98], [5.39, 2.8, 20.03], [-0.36, 10.12, 20.11], [2.94, 0.73, 20.34], [2.45, 11.76, 20.43], [0.7, 8.02, 21.29], [3.29, 6.4, 21.39], [3.52, 9.66, 21.62], [0.85, 4.32, 21.7], [0.67, 1.24, 21.75], [3.33, 2.81, 22.03], [-0.33, 6.27, 22.1], [-0.68, 2.8, 22.21], [-0.58, 9.67, 22.27], [2.58, 0.9, 22.36], [2.76, 11.54, 22.44], [2.68, 4.72, 22.46], [2.54, 8.08, 22.57], [-1.33, 11.67, 22.66], [4.51, 0.41, 22.9], [1.31, 10.11, 23.07], [4.69, 4.82, 23.13], [-1.28, 7.83, 23.24], [1.53, 6.33, 23.34], [-0.5, 2.64, 24.29], [2.34, 1.1, 24.4], [2.56, 4.15, 24.47], [2.83, 11.54, 24.57], [2.77, 8.55, 24.79], [-0.64, 9.9, 25.09], [4.61, 0.93, 25.04], [4.6, 4.24, 25.15], [1.45, 10.09, 25.2], [-1.47, 8.0, 25.28], [-1.45, 11.9, 25.32], [1.79, 6.13, 25.4], [1.43, 2.71, 25.51], [3.96, 6.12, 25.52], [0.43, 7.63, 25.98], [0.28, 4.55, 25.98], [0.6, 12.0, 26.07], [3.77, 2.64, 26.27], [0.25, 1.09, 26.28], [1.78, 9.91, 27.25], [-1.83, 8.01, 27.37], [-1.89, 11.55, 27.43], [2.03, 5.92, 27.53], [1.54, 2.82, 27.93], [4.59, 4.65, 28.01], [0.59, 8.2, 28.02], [0.5, 4.66, 28.19], [0.38, 11.46, 28.13], [3.7, 2.73, 28.39], [0.61, 0.8, 28.21], [3.67, 6.44, 28.53], [3.63, 9.75, 28.43], [2.39, 0.41, 29.13], [0.43, 1.61, 30.36], [2.07, 12.53, 29.03], [0.29, 6.56, 29.47], [-0.49, 9.75, 28.95], [2.3, 8.19, 29.34], [2.01, 8.75, 41.46], [3.55, 7.95, 41.21], [3.55, 10.22, 40.64], [-2.63, 12.7, 40.42], [-1.09, 11.95, 39.96], [2.0, 7.97, 39.28], [2.0, 10.41, 38.86], [3.55, 9.62, 38.39], [-2.63, 12.01, 37.96], [3.55, 8.06, 37.46], [-1.09, 7.3, 37.0], [2.0, 9.7, 36.55], [2.0, 12.09, 36.09], [-2.63, 11.33, 35.63], [3.55, 7.39, 35.15], [3.55, 9.78, 34.67], [-1.09, 9.01, 34.22], [2.0, 11.43, 33.8], [2.0, 7.46, 33.24], [0.46, 0.34, 32.87], [3.56, 9.09, 32.43], [-2.62, 11.36, 31.72], [-1.08, 10.66, 31.52], [2.04, 0.35, 31.09], [2.0, 2.42, 41.46], [3.55, 1.63, 41.21], [3.54, 3.9, 40.64], [3.55, 6.37, 40.42], [-1.09, 5.62, 39.96], [2.0, 1.65, 39.28], [2.0, 4.09, 38.86], [3.54, 3.29, 38.39], [3.54, 5.69, 37.96], [3.54, 1.74, 37.46], [5.09, 0.97, 37.0], [2.0, 3.37, 36.55], [2.0, 5.76, 36.09], [3.54, 5.0, 35.62], [3.55, 1.09, 35.15], [3.55, 3.46, 34.65], [5.1, 2.71, 34.17], [1.99, 5.09, 33.76], [2.0, 1.15, 33.28], [3.53, 6.7, 32.79], [3.54, 2.77, 32.38], [3.53, 5.12, 31.75], [5.08, 4.4, 31.49], [-1.04, 6.65, 31.03], [-1.08, 8.75, 41.46], [0.46, 7.95, 41.21], [0.46, 10.22, 40.64], [0.46, 12.7, 40.42], [2.0, 11.95, 39.96], [-1.09, 7.97, 39.28], [-1.09, 10.41, 38.86], [0.46, 9.62, 38.39], [0.46, 12.01, 37.96], [0.46, 8.06, 37.46], [2.0, 7.3, 37.0], [-1.09, 9.7, 36.55], [-1.08, 12.09, 36.09], [0.46, 11.33, 35.63], [0.46, 7.4, 35.15], [0.46, 9.78, 34.67], [2.0, 9.02, 34.22], [-1.08, 11.43, 33.81], [-1.09, 7.45, 33.26], [3.55, 0.37, 32.86], [0.46, 9.11, 32.45], [0.47, 11.27, 31.53], [2.01, 10.65, 31.52], [5.11, 0.3, 31.06], [5.09, 2.42, 41.46], [0.46, 1.63, 41.21], [0.46, 3.9, 40.64], [0.46, 6.37, 40.42], [2.0, 5.62, 39.96], [5.09, 1.65, 39.28], [5.09, 4.09, 38.86], [0.45, 3.29, 38.39], [0.46, 5.69, 37.96], [0.45, 1.74, 37.46], [2.0, 0.97, 37.0], [5.09, 3.37, 36.55], [-1.09, 5.76, 36.09], [0.45, 5.0, 35.62], [0.45, 1.09, 35.16], [0.45, 3.46, 34.67], [1.98, 2.71, 34.17], [-1.09, 5.1, 33.77], [5.1, 1.15, 33.26], [0.47, 6.7, 32.81], [0.46, 2.75, 32.27], [0.46, 5.07, 31.8], [2.0, 4.42, 31.41], [1.92, 6.8, 30.95]], "largest_force_eV_per_A": 0.058}, "notes_on_the_results": {"warnings": ["The Fermi level has reached r²SCAN's own conduction band, whose carriers hold it back, so the barriers are less sure. The edges are read just behind the relaxed atoms.", "A negative barrier's size isn't reliable, since the edges were corrected after the charge had settled, and the k-mesh misses the band's extremum. It means that there is little or no barrier, and that the other is about the gap.", "The joined cell has rearranged, moving an atom of O in In₄Sn₃O₁₂ by 2.0 Å, and another search could end elsewhere.", "The crystals have begun to react or mix, and the values include that. These atoms have lost at least half of their shortest bonds to their own crystal, and are bonded to the other: 1 O of In₄Sn₃O₁₂ (from Sn to Ta)."]}, "run_times": ["structure search with the learned potential PET-MAD and D3 (248 atoms): 1,715 s on 16 vCPUs (AMD EPYC).", "r²SCAN+rVV10 potentials and edges of a bulk crystal in our DFT code (38 atoms): 14 s on 16 vCPUs (AMD EPYC).", "HSE06 band edges of a bulk crystal in our DFT code (38 atoms): 17 s on 60 vCPUs (AMD EPYC).", "r²SCAN+rVV10 relaxation of a slab in our DFT code, 7 runs (96 to 248 atoms): 85 to 1,887 s each on 16 vCPUs (AMD EPYC, Intel Xeon).", "r²SCAN+rVV10 single point of a slab in our DFT code, 5 runs (152 to 248 atoms): 116 to 750 s each on 60 vCPUs (AMD EPYC, Intel Xeon).", "r²SCAN+rVV10 single point of a slab in our DFT code, 2 runs (96 atoms): 73 to 91 s each on 16 vCPUs (AMD EPYC, Intel Xeon)."]}